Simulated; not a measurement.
{"reaction": "BBr3 + Si2H6 → BBr2SiH3 + SiH3Br", "what": "Silylation in the gas: Br on B changes places with SiH3 on the Si of Si2H6.", "about": "One reaction of two uncharged molecules in the gas. The first is a precursor for atomic layer or chemical vapour deposition, a fragment of one or the product of its earlier exchanges, and the other a co-reactant, etchant, by-product or radical that it may meet. Such reactions run where doses overlap, and are only analogues of those on a surface. The reaction was listed by rule, so the same pair may react faster in another way, and its molecules may never have been made. Each is taken as a monomer, though some, such as BH3 and many of Al's, dimerise. Formulas show which atoms are joined, and no multiple bonds.", "method": {"program": "PySCF 2.15.1, in Gaussian basis sets with density fitting. Elements beyond Kr have scalar-relativistic core potentials, and lighter ones no relativity.", "search": "The learned potential OrbMol-v2 searched each molecule's shapes, conformers and spins. It sought the path from random guesses with the bonds half made, and by drawing the free molecules together, and followed each saddle down on both sides. Isomers of one complex are taken to interconvert freely.", "structures": "The lowest few forms of each molecule and the lowest path's saddles were relaxed in ωB97X-D3(BJ), in def2-TZVP with def2-SVP on C and H. So were that path's intermediates, and the reactants' complex and the deepest one where the potential binds them by over 34 kJ/mol, in one whole spin. That functional also gave the harmonic vibrations (by finite differences), the dipoles, the Mayer bond orders and the Hirshfeld charges, whose free atoms are spherical, spin-restricted Hartree–Fock ones.", "energies": "Single points on those structures in def2-TZVPD, with no counterpoise correction. ωB97M-V is the main method, and each molecule has the spin that is lowest in it. Open shells are unrestricted, and so is a singlet saddle, pair's complex or molecule with a partly filled d shell, where ωB97X-D3(BJ) finds that lower. Those states were tested for stability only in that functional, from which the others start. The d⁰ molecules of Cr, Ru and Os were tested too, unless a doubt says otherwise, but are taken as open shells only where all four functionals prefer that by 8 kJ/mol or more, since exact exchange favours it. Other singlet molecules are restricted and untested. r²SCAN has no exact exchange, and usually puts barriers too low. Spin–orbit coupling is left out, but for the levels of free O, OH and halogen atoms, which are from separate first-order PBE0 runs in our DFT code.", "CCSD(T)": "On restricted Hartree–Fock orbitals with a frozen core, in def2-TZVPP, plus MP2's change on going to def2-QZVPP. It isn't extrapolated to a complete basis. Transition metals' outer s and p shells, and the d shells of Ga to Br and In to I, are correlated in these valence bases with no counterpoise correction, which overbinds their saddles and complexes (by up to 26 kJ/mol, or 39%, in a few tests in MP2).", "thermal_terms": "Ideal gases at 1 bar, of rigid rotors with unscaled harmonic vibrations, each in one conformer. The entropy of modes under about 100 cm⁻¹ is damped by Grimme's formula. All the methods share these terms.", "rates": "Transition-state theory from the free reactants over each saddle, with Eckart's tunnelling. That is in series with their meeting, as hard spheres 5 Å across, and with the products' parting, by detailed balance with such a meeting (or for a single product, with its falling apart at kT/h). They're forward rates, in the limit of high pressure, with any complex in a steady state. An error of 10 kJ/mol changes one eightfold at 300 °C. The shared entropies' error can be tenfold too, and isn't in the spread."}, "known_errors": ["Against measurements on small molecules, ωB97M-V missed three of our five marks. Its reaction enthalpies are off by 7 kJ/mol on average (8%) in 27 cases with no transition metal, which passed, and by 20 (24%) in 14 with one, which missed. Its 16 rates of abstraction are off threefold on average, which passed. Its 12 other rates are off twentyfold, and their changes between like cases by 106%, which missed. The worst are its only two of transition metals: Ti(NMe2)4 with NH3 is ten million times too slow, for no known reason, and Fe(CO)4 with H2, which changes spin, 20,000 times too fast. Its 20 activation energies are off by 7 kJ/mol (42%), which missed. In that order CCSD(T), which lacks that Ti case, is off by 6%, 16%, elevenfold, eightfold and 21%. Four more cases have no calculated rate. Nearly all the rates are of silanes and germanes, and none is of Mo, W, Ru, Rh or Ir, nor of an exchange between centres, a silylation, an addition to an oxo or a transfer of O.", "In 47 random cases with a rate, most of them small, a separate search from other random starts gave one over ten times higher in 1 (2%), by 300,000 times, and over ten times lower in 2.", "DFT refines only the potential's lowest saddle for a stage, unless that fails. "], "molecules": {"BBr3": {"spin": "singlet", "reacting_bonds": ["B–Br 1.89 Å, order 1.38"], "charges_e": ["B +0.09"], "dipole_D": 0.0, "symmetry_number": 6}, "Si2H6": {"spin": "singlet", "reacting_bonds": ["Si–Si 2.33 Å, order 0.95"], "charges_e": ["Si +0.20"], "dipole_D": 0.0, "symmetry_number": 6}, "BBr2SiH3": {"spin": "singlet", "reacting_bonds": ["B–Si 2.01 Å, order 0.97"], "charges_e": ["B +0.03"], "dipole_D": 0.44, "symmetry_number": 2}, "SiH3Br": {"spin": "singlet", "reacting_bonds": ["Si–Br 2.21 Å, order 1.13"], "charges_e": ["Si +0.31"], "dipole_D": 1.37, "symmetry_number": 3}}, "reaction_enthalpy_at_298_K_kJ_mol": {"ωB97M-V": -10.8, "PW6B95-D3(BJ)": -6.9, "PBE0-D3(BJ)": -4.2, "r²SCAN-D4": -4.7, "CCSD(T)": -9.1, "range": "6.6 kJ/mol, of values near zero", "signs": "agree"}, "of_which_zero_point_kJ_mol": 2.3, "reaction_entropy_at_298_K_J_mol_K": 19.0, "ωB97M-V_reaction_free_energy_at_1_bar_kJ_mol": {"100 °C": -17.5, "200 °C": -18.8, "300 °C": -20.0, "400 °C": -21.1}, "paths": [{"whole_spin": "singlet", "tries": 192, "path": "The lowest found. A lower one may exist.", "stages": [{"saddle_between": "the reactants' complex and the products' complex, by descents in DFT", "imaginary_mode_cm-1": "104i", "enthalpy_over_the_free_reactants_at_298_K_kJ_mol": {"ωB97M-V": 129.8, "PW6B95-D3(BJ)": 117.8, "PBE0-D3(BJ)": 117.9, "r²SCAN-D4": 134.5, "CCSD(T)": 141.7, "range": "23.9 kJ/mol, 19% of their mean size", "signs": "agree"}, "of_which_zero_point_kJ_mol": 9.6, "entropy_at_298_K_J_mol_K": -174.0, "parting": ["B–Br 2.02 Å, order 1.02", "Si–Si 2.79 Å, order 0.30"], "forming": ["B–Si 2.13 Å, order 0.71", "Si–Br 2.71 Å, order 0.33"], "other_bonds_between_the_two": ["Br–Si 2.72 Å, order 0.33", "B–Si 2.37 Å, order 0.28"], "charge_on_the_first_reactants_atoms_e": -0.13, "structure_Å": "Br 0.00 0.00 0.00; B 1.29 -0.86 -1.30; Br 1.82 -2.68 -0.58; Br 2.90 0.28 -1.49; Si 0.82 -0.73 -3.37; H -0.34 -1.38 -4.02; H 2.04 -1.28 -3.99; H 0.67 0.73 -3.55; Si -0.68 -2.16 -1.50; H -1.13 -2.75 -0.23; H -0.35 -3.22 -2.48; H -1.70 -1.25 -2.05"}]}], "rates": {"°C": [100, 200, 300, 400], "log10_rate_constant_cm3_per_molecule_and_s": {"ωB97M-V": [-33.7, -29.8, -27.1, -25.3], "PW6B95-D3(BJ)": [-32.0, -28.4, -26.0, -24.3], "PBE0-D3(BJ)": [-32.1, -28.4, -26.0, -24.4], "r²SCAN-D4": [-34.4, -30.3, -27.6, -25.6], "CCSD(T)": [-35.4, -31.1, -28.2, -26.2], "range": [3.4, 2.7, 2.2, 1.9]}, "ωB97M-V_log10_chance_per_collision": [-24.2, -20.3, -17.7, -15.9], "ωB97M-V_limited_at_300_°C_by": "a saddle", "ωB97M-V_tunnelling_factor_at_the_highest_saddle": [1.0, 1.0, 1.0, 1.0]}, "run_times": ["search over shapes, conformers and spins, with the learned potential OrbMol-v2, 4 runs (4 to 8 atoms): 14 to 16 s each on 4 vCPUs (AMD EPYC, Intel Xeon).", "ωB97X-D3(BJ) relaxations and vibrations, and single points in four functionals, in PySCF, 2 runs (4 to 7 atoms): 130 to 135 s each on 8 vCPUs (AMD EPYC, Intel Xeon).", "ωB97X-D3(BJ) relaxations and vibrations, and single points in four functionals, in PySCF, 2 runs (5 to 8 atoms): 60 s each on 4 vCPUs (AMD EPYC).", "search for a reaction's path, with the learned potential OrbMol-v2, 2 runs (12 atoms): 172 to 431 s each on 16 vCPUs (AMD EPYC).", "ωB97X-D3(BJ) saddle search and vibrations, and single points in four functionals, in PySCF (12 atoms): 2,405 s on 8 vCPUs (AMD EPYC).", "CCSD(T) in a triple-zeta basis, and MP2 in that and a quadruple-zeta one, in PySCF (12 atoms): 1,804 s on 32 vCPUs (AMD EPYC).", "CCSD(T) in a triple-zeta basis, and MP2 in that and a quadruple-zeta one, in PySCF, 2 runs (4 to 7 atoms): 186 to 247 s each on 8 vCPUs (AMD EPYC).", "CCSD(T) in a triple-zeta basis, and MP2 in that and a quadruple-zeta one, in PySCF, 2 runs (5 to 8 atoms): 31 to 59 s each on 4 vCPUs (AMD EPYC)."]}